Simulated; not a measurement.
{"reaction": "W((CH3)3CN)2(N(CH3)2)2 + CH3OH → W((CH3)3CNH)((CH3)3CN)(N(CH3)2)2(CH3O)", "what": "Addition in the gas: the H–CH3O bond of CH3OH adds across W=(CH3)3CN, with CH3O going to W.", "abbreviations": {"(CH3)3CN": "tert-butylimido, bound by N"}, "about": "One reaction of two uncharged molecules in the gas. The first is a precursor for atomic layer or chemical vapour deposition, a fragment of one or the product of its earlier exchanges, and the other a co-reactant, etchant, by-product or radical that it may meet. Such reactions run where doses overlap, and are only analogues of those on a surface. The reaction was listed by rule, so the same pair may react faster in another way, and its molecules may never have been made. Each is taken as a monomer, though some, such as BH3 and many of Al's, dimerise. Formulas show which atoms are joined, and no multiple bonds.", "method": {"program": "PySCF 2.15.1, in Gaussian basis sets with density fitting. Elements beyond Kr have scalar-relativistic core potentials, and lighter ones no relativity.", "search": "The learned potential OrbMol-v2 searched each molecule's shapes, conformers and spins. It sought the path from random guesses with the bonds half made, and by drawing the free molecules together, and followed each saddle down on both sides. Isomers of one complex are taken to interconvert freely.", "structures": "The lowest few forms of each molecule and the lowest path's saddles were relaxed in ωB97X-D3(BJ), in def2-TZVP with def2-SVP on C and H. So were that path's intermediates, and the reactants' complex and the deepest one where the potential binds them by over 34 kJ/mol, in one whole spin. That functional also gave the harmonic vibrations (by finite differences), the dipoles, the Mayer bond orders and the Hirshfeld charges, whose free atoms are spherical, spin-restricted Hartree–Fock ones.", "energies": "Single points on those structures in def2-TZVPD, with no counterpoise correction. ωB97M-V is the main method, and each molecule has the spin that is lowest in it. Open shells are unrestricted, and so is a singlet saddle, pair's complex or molecule with a partly filled d shell, where ωB97X-D3(BJ) finds that lower. Those states were tested for stability only in that functional, from which the others start. The d⁰ molecules of Cr, Ru and Os were tested too, unless a doubt says otherwise, but are taken as open shells only where all four functionals prefer that by 8 kJ/mol or more, since exact exchange favours it. Other singlet molecules are restricted and untested. r²SCAN has no exact exchange, and usually puts barriers too low. Spin–orbit coupling is left out, but for the levels of free O, OH and halogen atoms, which are from separate first-order PBE0 runs in our DFT code.", "thermal_terms": "Ideal gases at 1 bar, of rigid rotors with unscaled harmonic vibrations, each in one conformer. The entropy of modes under about 100 cm⁻¹ is damped by Grimme's formula. All the methods share these terms.", "rates": "Transition-state theory from the free reactants over each saddle, with Eckart's tunnelling. That is in series with their meeting, as hard spheres 5 Å across, and with the products' parting, by detailed balance with such a meeting (or for a single product, with its falling apart at kT/h). They're forward rates, in the limit of high pressure, with any complex in a steady state. An error of 10 kJ/mol changes one eightfold at 300 °C. The shared entropies' error can be tenfold too, and isn't in the spread."}, "known_errors": ["Against measurements on small molecules, ωB97M-V missed three of our five marks. Its reaction enthalpies are off by 7 kJ/mol on average (8%) in 27 cases with no transition metal, which passed, and by 20 (24%) in 14 with one, which missed. Its 16 rates of abstraction are off threefold on average, which passed. Its 12 other rates are off twentyfold, and their changes between like cases by 106%, which missed. The worst are its only two of transition metals: Ti(NMe2)4 with NH3 is ten million times too slow, for no known reason, and Fe(CO)4 with H2, which changes spin, 20,000 times too fast. Its 20 activation energies are off by 7 kJ/mol (42%), which missed. In that order CCSD(T), which lacks that Ti case, is off by 6%, 16%, elevenfold, eightfold and 21%. Four more cases have no calculated rate. Nearly all the rates are of silanes and germanes, and none is of Mo, W, Ru, Rh or Ir, nor of an exchange between centres, a silylation, an addition to an oxo or a transfer of O.", "In 47 random cases with a rate, most of them small, a separate search from other random starts gave one over ten times higher in 1 (2%), by 300,000 times, and over ten times lower in 2.", "DFT refines only the potential's lowest saddle for a stage, unless that fails. "], "molecules": {"W((CH3)3CN)2(N(CH3)2)2": {"spin": "singlet", "charges_e": ["W +0.65"], "dipole_D": 0.29, "symmetry_number": 2}, "CH3OH": {"spin": "singlet", "reacting_bonds": ["H–O 0.96 Å, order 0.98"], "dipole_D": 1.78, "symmetry_number": 1}, "W((CH3)3CNH)((CH3)3CN)(N(CH3)2)2(CH3O)": {"spin": "singlet", "reacting_bonds": ["W–O 2.02 Å, order 0.66", "H–N 1.01 Å, order 0.93"], "charges_e": ["W +0.69"], "dipole_D": 2.05, "symmetry_number": 1}}, "the_parted_bond_in_the_product": "H–O 2.26 Å, order 0.00", "reaction_enthalpy_at_298_K_kJ_mol": {"ωB97M-V": -60.1, "PW6B95-D3(BJ)": -58.9, "PBE0-D3(BJ)": -52.6, "r²SCAN-D4": -64.3, "range": "11.7 kJ/mol, 20% of their mean size", "signs": "agree"}, "of_which_zero_point_kJ_mol": 15.3, "reaction_entropy_at_298_K_J_mol_K": -209.3, "ωB97M-V_reaction_free_energy_at_1_bar_kJ_mol": {"100 °C": 17.2, "200 °C": 36.7, "300 °C": 55.7, "400 °C": 74.4}, "paths": [{"whole_spin": "singlet", "tries": 224, "path": "The lowest found. A lower one may exist.", "stages": [{"saddle_between": "the reactants' complex and the product, by descents on the potential, whose saddle is like this one", "imaginary_mode_cm-1": "1267i", "enthalpy_over_the_free_reactants_at_298_K_kJ_mol": {"ωB97M-V": 26.1, "PBE0-D3(BJ)": 25.1, "r²SCAN-D4": 15.0, "range": "11.1 kJ/mol, 50% of their mean size", "signs": "agree"}, "of_which_zero_point_kJ_mol": -1.0, "entropy_at_298_K_J_mol_K": -201.6, "parting": ["H–O 1.22 Å, order 0.47"], "forming": ["W–O 2.42 Å, order 0.33", "H–N 1.27 Å, order 0.43"], "charge_on_the_first_reactants_atoms_e": 0.12, "structure_Å": "W 0.00 0.00 0.00; C 0.04 2.71 2.86; H 1.12 2.57 2.75; H -0.14 3.66 3.39; H -0.36 1.89 3.48; C -0.64 2.73 1.48; C -0.05 3.84 0.61; H 1.03 3.69 0.48; H -0.52 3.85 -0.38; H -0.21 4.82 1.08; C -2.16 2.93 1.64; H -2.36 3.91 2.10; H -2.60 2.15 2.27; H -2.65 2.90 0.66; N -0.39 1.46 0.84; C -1.97 -0.89 2.97; H -2.82 -1.02 3.66; H -1.74 0.18 2.89; H -1.09 -1.40 3.39; C -2.29 -1.47 1.58; C -2.57 -2.97 1.69; H -3.42 -3.17 2.36; H -1.68 -3.49 2.09; H -2.80 -3.39 0.70; C -3.52 -0.76 0.99; H -3.32 0.32 0.88; H -3.74 -1.16 -0.02; H -4.41 -0.89 1.62; N -1.16 -1.28 0.69; C 2.47 -1.59 0.74; H 1.83 -2.39 0.38; H 3.45 -1.67 0.23; H 2.65 -1.72 1.83; N 1.87 -0.29 0.47; C 2.75 0.80 0.89; H 2.92 0.78 1.98; H 3.73 0.71 0.39; H 2.32 1.77 0.62; C 0.61 0.21 -2.94; H 1.22 1.07 -3.30; H 1.31 -0.57 -2.60; H 0.05 -0.18 -3.81; N -0.26 0.62 -1.86; C -1.18 1.66 -2.27; H -1.82 1.32 -3.11; H -0.65 2.57 -2.61; H -1.85 1.95 -1.44; C -0.49 -2.59 -2.20; H -0.89 -3.61 -2.08; H -1.33 -1.91 -2.44; H 0.19 -2.60 -3.07; O 0.19 -2.18 -1.03; H -0.63 -2.08 -0.13"}], "lowest_complexes_found": [{"what": "the reactants' complex", "enthalpy_over_the_free_reactants_at_298_K_kJ_mol": {"ωB97M-V": -27.7, "PW6B95-D3(BJ)": -25.8, "PBE0-D3(BJ)": -27.4, "r²SCAN-D4": -28.1, "range": "2.3 kJ/mol, 8% of their mean size", "signs": "agree"}, "entropy_at_298_K_J_mol_K": -159.3, "parting": ["H–O 0.97 Å, order 0.92"], "forming": ["W–O 3.81 Å, order 0.04", "H–N 3.00 Å, order 0.00"], "charge_on_the_first_reactants_atoms_e": 0.05}]}], "rates": {"°C": [100, 200, 300, 400], "log10_rate_constant_cm3_per_molecule_and_s": {"ωB97M-V": [-20.1, -19.2, -18.6, -18.1], "PBE0-D3(BJ)": [-19.9, -19.1, -18.5, -18.0], "r²SCAN-D4": [-18.5, -18.0, -17.6, -17.2], "range": [1.6, 1.2, 1.0, 0.9]}, "ωB97M-V_log10_chance_per_collision": [-10.7, -9.9, -9.3, -8.8], "ωB97M-V_limited_at_300_°C_by": "a saddle", "ωB97M-V_tunnelling_factor_at_the_highest_saddle": [3.0, 1.9, 1.6, 1.4]}, "doubts": ["A single product has to lose its energy in collisions, so at a reactor's low pressure the rate can be far lower, or the product may fall apart in another way.", "Some of these results are doubtful; see the notes after them."], "notes_on_the_results": {"doubts": ["The singlet saddle didn't converge in PW6B95-D3(BJ)."]}, "run_times": ["search over shapes, conformers and spins, with the learned potential OrbMol-v2, 2 runs (47 to 53 atoms): 465 to 566 s each on 16 vCPUs (AMD EPYC).", "ωB97X-D3(BJ) relaxations and vibrations, and single points in four functionals, in PySCF, 2 runs (47 to 53 atoms): 10,201 to 17,901 s each on 32 vCPUs (AMD EPYC).", "search over shapes, conformers and spins, with the learned potential OrbMol-v2 (6 atoms): 12 s on 4 vCPUs (AMD EPYC).", "ωB97X-D3(BJ) relaxations and vibrations, and single points in four functionals, in PySCF (6 atoms): 31 s on 4 vCPUs (AMD EPYC).", "search for a reaction's path, with the learned potential OrbMol-v2 (53 atoms): 5,665 s on 16 vCPUs (AMD EPYC).", "ωB97X-D3(BJ) saddle search and vibrations, and single points in four functionals, in PySCF (53 atoms): 33,182 s on 32 vCPUs (AMD EPYC).", "ωB97X-D3(BJ) relaxation of a complex, its vibrations, and single points in four functionals, in PySCF (53 atoms): 19,293 s on 32 vCPUs (AMD EPYC).", "search for a reaction's path, with the learned potential OrbMol-v2 (53 atoms): 4,787 s on 32 vCPUs (AMD EPYC)."]}